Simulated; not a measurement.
{"formula": "Sr3AlN3", "space_group": "P2_1/c", "property": "Bader charges", "method": {"name": "r²SCAN, with Bader's analysis of the density", "program": "our DFT code", "known_error": "In our tests on over 100 crystals, our DFT code's and VASP's mean charges of an element differed by 0.01 e in the median, and by about 0.3 e at most, in perchlorates, where our DFT code's match a calculation with all the electrons."}, "notes": ["Sites are numbered by element in the order of the structure's list, and are given only where an element's atoms differ by 0.05 e or more.", "A Bader charge is not an oxidation state: in a salt it's usually smaller, and in an alloy it also counts how the atoms share the space.", "Our own script averages the atoms' charges, and gives any maximum of the density on a bond between two like atoms of a non-metal or metalloid to those atoms.", "The remaining notes are on the crystal's structure and ground state.", "The gap in r²SCAN is typically 20 to 30% too narrow, by our tests."], "caution": "The crystal's structure or ground state is in some doubt; see the notes after the results.", "structure": {"cell": {"a": 7.284, "b": 6.427, "c": 10.209, "beta": 94.16}, "sites": [["Sr", "4e", 0.0583, 0.141, 0.1512], ["Sr", "4e", 0.3567, 0.7028, 0.7998], ["Sr", "4e", 0.362, 0.1996, 0.9299], ["Al", "4e", 0.1551, 0.5854, 0.0605], ["N", "4e", 0.1, 0.0426, 0.3908], ["N", "4e", 0.2505, 0.6384, 0.5333], ["N", "4e", 0.3224, 0.0661, 0.6784]], "relaxed_in": "r²SCAN", "starting_structure": "a guess, made by putting other elements into another crystal's structure, and relaxing or resizing it with learned potentials"}, "values": {"mean_charges_e": {"Sr": 1.4, "Al": 2.41, "N": -2.2}, "charges_of_unlike_sites_e": {"N1": -2.27, "N2": -2.17, "N3": -2.16}, "mean_basin_volumes_Å3": {"Sr": 18.0, "Al": 4.2, "N": 20.3}}, "ground_state": {"method": "r²SCAN", "program": "our DFT code", "energy_above_hull_meV_per_atom": 14, "magnetic_order": "none"}, "notes_on_the_results": {"notes": ["The remaining notes are on the crystal's structure and ground state.", "Learned potentials relaxed some other structures of this formula and put them higher, and DFT didn't calculate them, so one may still be lower."]}, "run_times": {"this_property": ["Our DFT code, r²SCAN single point with Bader charges (28 atoms, 80 k-points): 15 s on 16 vCPUs (AMD EPYC)."]}}